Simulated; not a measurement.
{"material": "R-3m Al₄C₃(0001) on P6₃/mmc GaSe(0001)", "family": "junctions of semiconductors and insulators", "design": {"substrate": "GaSe P6_3/mmc", "film": "Al4C3", "fit": 1}, "method": "One abrupt interface between two stoichiometric slabs in vacuum, at 0 K, with the film strained to the substrate. Indices are on the axes of each space group's standard setting. Each crystal was relaxed beforehand in r²SCAN+rVV10 in VASP. The learned potential PET-MAD ranked its faces and endings, and with D3 chose the arrangement, and but for magnetic metals and some other magnets set the film's thinning and inner displacements and each slab's far face, which DFT holds as they are. r²SCAN+rVV10 in our DFT code (PAW, 480 eV, dipole correction) relaxed up to 6 Å on each side of the interface, and the same atoms of each slab alone, for up to three pairs of endings. The values are those of the pair with the highest work of separation less the cost of its two cuts, which is the potential's less what the bare slabs gain in DFT. Band edges are those of the unstrained bulk crystals in HSE06, plus any spin–orbit shift from r²SCAN in VASP, lined up by the atoms' potentials in each slab's middle, and followed to the interface along any field there.", "check_against_measurements": {"summary": "The valence offsets were compared with published measurements on 103 pairs, whatever face was measured, and the conduction offsets on 40, many of them derived from measured gaps. They were 0.91 and 0.93 eV off (root mean square). Half of the valence offsets were within 0.38 eV, but 19 missed by over 1 eV, and the worst by 3.9 eV. Sorted afterwards, those with a face that is said to be made neutral by a partly filled plane, or with a warning of a field, did no better than predicting no change, and those with a gap of over 6 eV were about 1.2 eV off. The work and the dipole are unchecked. About a fifth of the library was added after this comparison: most of its magnets, ordered alloys and semimetals, every crystal of over 24 atoms, and those with Pr, Nd or a noble gas.", "properties": {"valence offset": {"bar": "missed, with a mean error in a change of 0.92 eV, against a bar of 0.35 and 1.76 for predicting no change", "least_change_taken_as_resolved": "0.95 eV"}, "conduction offset": {"bar": "missed, with a mean error in a change of 0.70 eV, against a bar of 0.35 and 1.42 for predicting no change", "least_change_taken_as_resolved": "0.95 eV"}}}, "known_limit": "Our DFT code often warns that a k-mesh, which is shifted off Γ, lacks the crystal's symmetry. For 107 bulk crystals with that warning, the HSE06 gaps were within 0.1 eV of VASP's. Its effect on the slabs is untested.", "warnings": ["Nothing tests how far the two crystals would react in time, or whether this interface could be grown. Other faces, endings or oxygen contents can give very different values."], "caution": "Some of these results are doubtful; see the notes after them.", "substrate": {"formula": "GaSe", "space_group": "P6_3/mmc", "lattice_lengths_A": [3.757, 3.757, 16.024], "face": "(0001)", "cells_in_the_ending": 1, "outer_planes_before_relaxing": "Se, Ga at 1.2 Å", "on_the_relaxed_bare_face": "each element's outermost atom lies at a depth of 0.0 Å for Se and 1.2 Å for Ga", "hse06_gap_eV": 1.79, "r2scan_rvv10_gap_without_spin_orbit_coupling_eV": 1.41, "spin_orbit_coupling_included": true, "bare_ionisation_energy_eV": 5.44, "bare_electron_affinity_eV": 3.64}, "film": {"formula": "Al4C3", "space_group": "R-3m", "lattice_lengths_A": [3.33, 3.33, 24.898], "face": "(0001)", "cells_in_the_ending": 1, "outer_planes_before_relaxing": "Al, C at 0.3 Å, Al at 2.2 Å", "on_the_relaxed_bare_face": "each element's outermost atom lies at a depth of 0.0 Å for Al and 0.3 Å for C", "note": "The lattice lengths are the unstrained crystal's, and the bare levels the strained film's.", "hse06_gap_eV": 2.14, "r2scan_rvv10_gap_without_spin_orbit_coupling_eV": 1.67, "spin_orbit_coupling_included": false, "bare_ionisation_energy_eV": 4.25, "bare_electron_affinity_eV": 2.11}, "fit": "4 cells of Al₄C₃(0001) on 3 of GaSe(0001), with [11-20] along [1-100], in 36.7 Å² and 120 atoms; the film is strained by −2.3% and −2.3% in the plane and +0.6% along its normal", "values": {"valence_offset_eV": 1.14, "conduction_offset_eV": 1.49, "work_of_separation_J_per_m2": 0.32, "shortest_distance_across_A": 3.27, "interface_dipole_eV": -0.04, "alignment": "staggered (type II), with the lower conduction edge in GaSe and the higher valence edge in Al₄C₃"}, "standard_errors": {"valence_offset_eV": 0.2, "conduction_offset_eV": 0.2, "interface_dipole_eV": 0.2}, "definitions": {"valence_offset_eV": "The film's valence edge less the substrate's.", "conduction_offset_eV": "The film's conduction edge less the substrate's.", "work_of_separation_J_per_m2": "The energy to part the interface into two relaxed slabs, with the film still strained.", "shortest_distance_across_A": "The shortest distance between an atom of the substrate and one of the film.", "interface_dipole_eV": "How far joining raises the film's levels against the substrate's, from where a common vacuum level puts them.", "standard_errors": "Rough allowances for tied endings, a field in a slab, charge in r²SCAN's bands or a semimetal's gap on the k-mesh. They aren't statistical, and leave out the method's own error."}, "search": ["the learned potential PET-MAD, with D3's dispersion, relaxed 32 placings, and has a work of separation of 0.32 J/m² for this one", "GaSe ends, before relaxing and in one cell of its face, in Se, Ga at 1.2 Å", "Al₄C₃ ends, before relaxing and in one cell of its face, in Al, C at 0.3 Å, Al at 2.2 Å"], "other_endings": [], "bonding": "shortest distance across 3.27 Å (Al–Se, the film's atom first); contacts within 1.17 times their covalent radii and 0.7 Å of both atoms' shortest: none", "structure": {"cell_A": [[0.0, 6.508, 0.0], [-5.636, -3.254, 0.0], [0.0, 0.0, 60.48]], "symbols": "Se Ga Ga Se Se Ga Ga Se Se Ga Ga Se Se Ga Ga Se Se Ga Ga Se Se Ga Ga Se Se Ga Ga Se Se Ga Ga Se Se Ga Ga Se Al C Al C Al C Al Al C Al C Al C Al Al C Al C Al C Al Al C Al C Al C Al Al C Al C Al C Al Al C Al C Al C Al Al C Al C Al C Al Al C Al C Al C Al Al C Al C Al C Al Al C Al C Al C Al Al C Al C Al C Al Al C Al C Al C Al", "substrate_atoms": 36, "positions_from_the_learned_potential_A": [[-3.76, 2.17, 6.67], [-1.88, 1.09, 7.84], [-1.88, 1.08, 10.28], [-3.76, 2.17, 11.44], [-1.88, 1.08, 14.7], [-3.76, 2.17, 15.86], [-3.76, 2.17, 18.29], [-1.88, 1.08, 19.45], [-3.76, 2.17, 22.71], [-1.88, 1.08, 23.86], [-1.87, 1.08, 26.31], [-3.75, 2.17, 27.45], [-0.0, 2.17, 6.67], [-3.76, -2.17, 7.84], [-3.76, 4.34, 10.28], [0.0, 2.17, 11.44], [-3.76, -2.17, 14.7], [0.0, 2.17, 15.86], [0.0, 2.17, 18.29], [-3.76, -2.17, 19.45], [0.0, 2.17, 22.71], [-3.76, -2.17, 23.86], [-3.76, -2.17, 26.3], [-5.63, -1.09, 27.48], [-1.88, -1.08, 6.67], [-0.0, 4.34, 7.84], [-5.64, 1.08, 10.28], [-1.88, 5.42, 11.44], [0.0, 4.34, 14.7], [-1.88, 5.42, 15.86], [-1.88, 5.42, 18.29], [0.0, 4.34, 19.45], [-1.88, 5.42, 22.71], [-0.0, 4.34, 23.87], [-0.01, 4.33, 26.32], [-1.89, 5.41, 27.5], [-1.44, 3.51, 53.81], [-2.38, 1.88, 53.53], [-2.37, 1.88, 51.6], [-1.44, 3.5, 50.58], [-0.5, 1.88, 49.6], [-0.5, 1.88, 47.69], [-1.44, 3.51, 47.34], [-0.5, 1.88, 45.51], [-1.44, 3.51, 45.16], [-1.43, 3.51, 43.25], [-0.5, 1.88, 42.25], [-5.19, 0.25, 41.25], [-5.19, 0.25, 39.34], [-0.5, 1.88, 38.99], [-5.19, 3.51, 37.17], [-0.5, 1.88, 36.82], [-0.49, 1.88, 34.9], [-2.37, 1.88, 33.92], [-1.43, 3.51, 32.9], [-1.44, 3.51, 30.96], [-2.36, 5.14, 30.65], [-1.44, 0.25, 53.81], [-2.38, 5.13, 53.53], [-2.37, 5.13, 51.6], [-1.44, 0.25, 50.58], [-0.5, 5.13, 49.6], [-0.5, 5.13, 47.69], [-1.44, 0.25, 47.34], [-0.5, 5.14, 45.51], [-1.44, 0.26, 45.16], [-1.43, 0.25, 43.25], [-0.5, 5.14, 42.25], [-5.19, 3.51, 41.25], [-5.19, 3.51, 39.34], [-0.5, 5.13, 38.99], [-5.19, 0.25, 37.17], [-0.5, 5.14, 36.82], [-0.49, 5.13, 34.91], [-2.37, 5.13, 33.92], [-1.43, 0.25, 32.9], [-1.43, 0.25, 30.97], [-2.38, 1.88, 30.7], [-4.26, 1.88, 53.81], [-5.2, 0.25, 53.53], [-5.19, 0.25, 51.6], [-4.25, 1.88, 50.58], [-3.32, 0.25, 49.6], [-3.32, 0.25, 47.69], [-4.25, 1.88, 47.34], [-3.31, 0.25, 45.51], [-4.25, 1.88, 45.16], [-4.25, 1.88, 43.25], [-3.31, 0.25, 42.25], [-2.38, 1.88, 41.25], [-2.38, 1.88, 39.34], [-3.31, 0.25, 38.99], [-2.38, 5.14, 37.17], [-3.31, 0.26, 36.82], [-3.31, 0.25, 34.91], [-5.19, 0.25, 33.92], [-4.25, 1.87, 32.92], [-4.26, 1.87, 30.99], [-5.19, 3.5, 30.71], [-4.26, -1.38, 53.81], [-5.2, 3.51, 53.53], [-5.19, 3.51, 51.6], [-4.25, -1.38, 50.58], [-3.32, 3.5, 49.6], [-3.32, 3.51, 47.69], [-4.25, -1.37, 47.34], [-3.31, 3.51, 45.51], [-4.25, -1.37, 45.16], [-4.25, -1.37, 43.25], [-3.31, 3.51, 42.25], [-2.38, 5.14, 41.25], [-2.38, 5.13, 39.34], [-3.31, 3.51, 38.99], [-2.38, 1.88, 37.17], [-3.31, 3.51, 36.82], [-3.31, 3.5, 34.91], [-5.19, 3.51, 33.92], [-4.24, -1.38, 32.9], [-4.24, -1.38, 30.97], [-5.19, 0.24, 30.7]], "relaxed_positions_A": [[-3.76, 2.17, 6.67], [-1.88, 1.09, 7.84], [-1.88, 1.08, 10.28], [-3.76, 2.17, 11.44], [-1.88, 1.08, 14.7], [-3.76, 2.17, 15.86], [-3.76, 2.17, 18.29], [-1.88, 1.08, 19.45], [-3.76, 2.17, 22.71], [-1.88, 1.08, 23.86], [-1.87, 1.09, 26.29], [-3.75, 2.18, 27.44], [-0.0, 2.17, 6.67], [-3.76, -2.17, 7.84], [-3.76, 4.34, 10.28], [0.0, 2.17, 11.44], [-3.76, -2.17, 14.7], [0.0, 2.17, 15.86], [0.0, 2.17, 18.29], [-3.76, -2.17, 19.45], [0.0, 2.17, 22.71], [-3.76, -2.17, 23.86], [-3.75, -2.16, 26.29], [-5.63, -1.09, 27.46], [-1.88, -1.08, 6.67], [-0.0, 4.34, 7.84], [-5.64, 1.08, 10.28], [-1.88, 5.42, 11.44], [0.0, 4.34, 14.7], [-1.88, 5.42, 15.86], [-1.88, 5.42, 18.29], [0.0, 4.34, 19.45], [-1.88, 5.42, 22.71], [-0.0, 4.34, 23.87], [-0.0, 4.33, 26.3], [-1.88, 5.42, 27.46], [-1.44, 3.5, 53.82], [-2.38, 1.87, 53.55], [-2.37, 1.87, 51.61], [-1.43, 3.5, 50.6], [-0.49, 1.87, 49.61], [-0.49, 1.87, 47.7], [-1.43, 3.5, 47.35], [-0.49, 1.88, 45.53], [-1.43, 3.5, 45.18], [-1.43, 3.5, 43.26], [-0.49, 1.88, 42.27], [-5.19, 0.25, 41.27], [-5.19, 0.25, 39.35], [-0.49, 1.87, 39.0], [-5.19, 3.5, 37.18], [-0.49, 1.88, 36.83], [-0.49, 1.88, 34.92], [-2.37, 1.88, 33.92], [-1.44, 3.51, 32.91], [-1.44, 3.5, 30.97], [-2.37, 5.13, 30.69], [-1.44, 0.25, 53.82], [-2.38, 5.13, 53.55], [-2.37, 5.13, 51.61], [-1.43, 0.25, 50.6], [-0.49, 5.13, 49.61], [-0.49, 5.13, 47.7], [-1.43, 0.25, 47.35], [-0.49, 5.13, 45.53], [-1.43, 0.25, 45.18], [-1.43, 0.25, 43.26], [-0.49, 5.13, 42.27], [-5.19, 3.5, 41.27], [-5.19, 3.5, 39.35], [-0.49, 5.13, 39.0], [-5.19, 0.25, 37.18], [-0.49, 5.13, 36.83], [-0.5, 5.13, 34.92], [-2.37, 5.13, 33.92], [-1.43, 0.25, 32.91], [-1.43, 0.26, 30.98], [-2.38, 1.88, 30.72], [-4.25, 1.87, 53.82], [-5.19, 0.25, 53.55], [-5.19, 0.25, 51.61], [-4.25, 1.87, 50.6], [-3.31, 0.24, 49.61], [-3.31, 0.25, 47.7], [-4.25, 1.87, 47.35], [-3.31, 0.25, 45.53], [-4.25, 1.88, 45.18], [-4.25, 1.88, 43.26], [-3.31, 0.25, 42.27], [-2.37, 1.88, 41.27], [-2.37, 1.87, 39.35], [-3.31, 0.25, 39.0], [-2.37, 5.13, 37.18], [-3.31, 0.25, 36.83], [-3.31, 0.25, 34.92], [-5.19, 0.25, 33.92], [-4.25, 1.87, 32.92], [-4.26, 1.87, 30.99], [-5.19, 3.5, 30.73], [-4.25, -1.38, 53.82], [-5.19, 3.5, 53.55], [-5.19, 3.5, 51.61], [-4.25, -1.38, 50.6], [-3.31, 3.5, 49.61], [-3.31, 3.5, 47.7], [-4.25, -1.38, 47.35], [-3.31, 3.5, 45.53], [-4.25, -1.38, 45.18], [-4.25, -1.38, 43.26], [-3.31, 3.5, 42.27], [-2.37, 5.13, 41.27], [-2.37, 5.13, 39.35], [-3.31, 3.5, 39.0], [-2.37, 1.88, 37.18], [-3.31, 3.5, 36.83], [-3.31, 3.5, 34.92], [-5.19, 3.5, 33.92], [-4.24, -1.38, 32.91], [-4.24, -1.38, 30.97], [-5.19, 0.24, 30.72]], "largest_force_eV_per_A": 0.024}, "notes_on_the_results": {"warnings": ["In r²SCAN's narrower gaps the two crystals' bands overlap, so charge that passes between them may make the offsets too small."]}, "run_times": ["structure search with the learned potential PET-MAD and D3 (120 atoms): 223 s on 16 vCPUs (AMD EPYC).", "r²SCAN+rVV10 potentials and edges of a bulk crystal in our DFT code, 2 runs (7 to 8 atoms): 5 to 7 s each on 16 vCPUs (AMD EPYC, Intel Xeon).", "HSE06 band edges of a bulk crystal in our DFT code, 2 runs (7 to 8 atoms): 7 to 17 s each on 16 vCPUs (AMD EPYC).", "r²SCAN+rVV10 relaxation of a slab in our DFT code, 3 runs (36 to 120 atoms): 49 to 359 s each on 16 vCPUs (AMD EPYC, Intel Xeon).", "r²SCAN+rVV10 single point of a slab in our DFT code, 3 runs (36 to 120 atoms): 39 to 132 s each on 16 vCPUs (Intel Xeon)."]}